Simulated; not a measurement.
{"formula": "Sc2AlSn2", "space_group": "Immm", "property": "plasma frequency and Fermi velocity", "method": {"name": "r²SCAN", "program": "The DFT code and BoltzTraP2 26.3.1", "known_error": "In our tests on 28 metals, its plasma frequencies missed the measured ones by 13% in the median and were mostly too high, most of all in the magnets Fe and FeSn, at 1.7 and 2.6 times the measured."}, "notes": ["BoltzTraP2 interpolated the bands from 2178 irreducible k-points. The sums over the Fermi surface are at 300 K, without spin–orbit coupling. The plasma frequency is Drude's, unscreened. All electrons are taken to have one mean free path λ, which isn't calculated. Correlations that make electrons heavier are left out."], "values": {"plasma_frequency_eV": 4.27, "rms_fermi_velocity_1e5_m_per_s": 5.68, "resistivity_times_mean_free_path_1e-16_ohm_m2": 16.1, "lowest_plasma_frequency_eV": 2.83, "highest_plasma_frequency_eV": 5.29, "resistivity_times_mean_free_path_along_best_axis_1e-16_ohm_m2": 12.0, "resistivity_times_mean_free_path_along_worst_axis_1e-16_ohm_m2": 29.0}, "structure": {"cell": {"a": 4.122, "b": 6.535, "c": 8.368}, "sites": [["Sc", "4i", 0, 0, 0.2848], ["Al", "2b", 0, 0.5, 0.5], ["Sn", "4g", 0, 0.2817, 0]], "relaxed_in": "r²SCAN", "starting_structure": "a guess, made by putting other elements into a structure that a learned potential had relaxed, and scaling its cell"}, "ground_state": {"method": "r²SCAN", "program": "dft", "energy_above_hull_meV_per_atom": 136, "magnetic_order": "none"}, "notes_on_the_results": {"notes": ["The plasma frequency is 5.29 eV along b, 4.32 along a and 2.83 along c, with a root mean square of 4.27. On their own k-mesh, these sums have 0.49 states per eV and atom at the Fermi level.", "The resistivity times λ is 12.0 × 10⁻¹⁶ Ω m² along b, 14.5 along a and 29.0 along c, with a harmonic mean of 16.1."]}, "run_times": {"this_property": ["r²SCAN single point with band energies, 5 runs (5 atoms, 500 k-points): from 7 s (bands at 120 k-points) to 10 s (bands at 320 k-points) on 4 vCPUs (AMD EPYC), summing to 44 s.", "r²SCAN single point with band energies, 2 runs (5 atoms, 500 k-points): 6 s (bands at 749 k-points) and 8 s (bands at 2,178 k-points) on 16 vCPUs (AMD EPYC).", "BoltzTraP2, band interpolation and Boltzmann transport, 4 runs (5 atoms, 4 bands): from 8 s (120 irreducible k-points) to 27 s (2,178 irreducible k-points) on 4 vCPUs (Intel Xeon), summing to 52 s.", "Together these used 10 vCPU-minutes."]}}